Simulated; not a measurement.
{"series": "added Br, on a rearranged form of bare C54-TiSi₂(001)", "what_changes": "the coverage", "about": "These values are gathered from the members' own records, and the series may have further members that aren't given here. A pair of members is compared in the methods that have both. The methods disagree on it if two put it in opposite orders, each by more than any stated margin, and it's otherwise too close to tell if one is within that margin. Signs are counted likewise. A percentage is null where the mean size is within the margin. Agreement between methods doesn't show that they're right.", "quantities": [{"quantity": "the mean energy of 1/2 Br₂(g) → Br(surface), in eV", "methods_and_checks": ["r²SCAN+rVV10, on the lowest structures that a search on learned potentials and DFT's relaxations found. A mean or a change counts from the starting surface. RPBE and rev-vdW-DF2 are single points on the r²SCAN+rVV10 structures and lattice, and of those only rev-vdW-DF2 has dispersion. The cell keeps the untreated lattice, so a modified layer can be strained. Energies have no zero-point, thermal or spin–orbit terms, and none is a barrier. These values haven't been checked against measurements. The starting surface is a rearranged form, which a search with nothing added found below the surface as it was first made."], "members": [{"member": "0.6 per nm², or 1/8 for each (1×1) cell of the unreconstructed face", "note": "Back bonds broken in the cell: 5. Added atoms that lie beneath a neighbour: 0. Atoms other than H, N, O, S and halogens that lie over 1.2 Å from the starting places that they best match: 1 Si (up to 2.1 Å). New bonds among the surface's own atoms: 2 Si–Si.", "r²SCAN+rVV10": -2.56, "RPBE": -1.65, "rev-vdW-DF2": -2.26}, {"member": "3.8 per nm², or 3/4 for each (1×1) cell of the unreconstructed face", "note": "Back bonds broken in the cell: 15. Added atoms that lie beneath a neighbour: 0. Atoms other than H, N, O, S and halogens that lie over 1.2 Å from the starting places that they best match: 4 Si (up to 4.1 Å) and 2 Ti (up to 1.6 Å). New bonds among the surface's own atoms: 8 Si–Ti, 6 Si–Si and 1 Ti–Ti. These changes count from the rearranged start. Of the back bonds of the surface as it was first made it breaks fewer (13), so some may only undo that rearrangement. Its own record lists a doubt.", "r²SCAN+rVV10": -2.46, "RPBE": -1.92, "rev-vdW-DF2": -2.36}, {"member": "5.1 per nm², or 1 for each (1×1) cell of the unreconstructed face", "note": "Back bonds broken in the cell: 15. Added atoms that lie beneath a neighbour: 0. Atoms other than H, N, O, S and halogens that lie over 1.2 Å from the starting places that they best match: 3 Si (up to 4.0 Å) and 2 Ti (up to 3.9 Å). New bonds among the surface's own atoms: 12 Si–Ti and 10 Si–Si. These changes count from the rearranged start. Of the back bonds of the surface as it was first made it breaks fewer (none), so some may only undo that rearrangement.", "r²SCAN+rVV10": -2.49, "RPBE": -1.96, "rev-vdW-DF2": -2.39}, {"member": "7.7 per nm², or 3/2 for each (1×1) cell of the unreconstructed face", "note": "Back bonds broken in the cell: 17. Added atoms that lie beneath a neighbour: 0. Atoms other than H, N, O, S and halogens that lie over 1.2 Å from the starting places that they best match: 4 Si (up to 2.9 Å) and 2 Ti (up to 4.1 Å; 1 lifted by over 1.5 Å, and at most 2.4). New bonds among the surface's own atoms: 10 Si–Ti and 9 Si–Si. These changes count from the rearranged start. Of the back bonds of the surface as it was first made it breaks fewer (8), so some may only undo that rearrangement.", "r²SCAN+rVV10": -2.12, "RPBE": -1.51, "rev-vdW-DF2": -2.0}, {"member": "11.5 per nm², or 9/4 for each (1×1) cell of the unreconstructed face", "note": "Back bonds broken in the cell: 32. Added atoms that lie beneath a neighbour: 2. Atoms other than H, N, O, S and halogens that lie over 1.2 Å from the starting places that they best match: 7 Si (up to 5.1 Å; 2 lifted by over 1.5 Å, and at most 2.2) and 2 Ti (up to 5.9 Å; 2 lifted by over 1.5 Å, and at most 5.3). With so many moved, another matching of the atoms could give far fewer broken and new bonds. New bonds among the surface's own atoms: 6 Si–Ti and 15 Si–Si.", "r²SCAN+rVV10": -1.84, "RPBE": -1.27, "rev-vdW-DF2": -1.69}, {"member": "15.3 per nm², or 3 for each (1×1) cell of the unreconstructed face", "note": "Back bonds broken in the cell: 41. Added atoms that lie beneath a neighbour: 3. Atoms other than H, N, O, S and halogens that lie over 1.2 Å from the starting places that they best match: 9 Si (up to 6.3 Å; 5 lifted by over 1.5 Å, and at most 4.0) and 3 Ti (up to 9.2 Å; 2 lifted by over 1.5 Å, and at most 6.1). With so many moved, another matching of the atoms could give far fewer broken and new bonds. New bonds among the surface's own atoms: 6 Si–Ti and 13 Si–Si.", "r²SCAN+rVV10": -1.7, "RPBE": -1.15, "rev-vdW-DF2": -1.55}], "agreement": {"margin": 0.03, "all methods": {"on_each_member's_sign": {"agree": 6, "disagree": 0}, "on_each_pair's_order": {"agree": 12, "disagree": 2, "too_close_to_tell": 1}}, "RPBE against r²SCAN+rVV10": {"on_each_member's_sign": {"agree": 6, "disagree": 0}, "on_each_pair's_order": {"agree": 12, "disagree": 2, "too_close_to_tell": 1}, "mean_difference": 0.618, "mean_absolute_difference_as_percent_of_the_mean_size": 28.2, "mean_absolute_difference_in_changes_between_members_as_percent_of_their_mean_size": 32.3}, "rev-vdW-DF2 against r²SCAN+rVV10": {"on_each_member's_sign": {"agree": 6, "disagree": 0}, "on_each_pair's_order": {"agree": 12, "disagree": 2, "too_close_to_tell": 1}, "mean_difference": 0.153, "mean_absolute_difference_as_percent_of_the_mean_size": 7.0, "mean_absolute_difference_in_changes_between_members_as_percent_of_their_mean_size": 17.9}}}, {"quantity": "the change of the work function, in eV", "methods_and_checks": ["r²SCAN+rVV10, on the lowest structures that a search on learned potentials and DFT's relaxations found. A mean or a change counts from the starting surface. RPBE and rev-vdW-DF2 are single points on the r²SCAN+rVV10 structures and lattice, and of those only rev-vdW-DF2 has dispersion. The cell keeps the untreated lattice, so a modified layer can be strained. Energies have no zero-point, thermal or spin–orbit terms, and none is a barrier. These values haven't been checked against measurements. The starting surface is a rearranged form, which a search with nothing added found below the surface as it was first made. A rebuilt layer's shift of levels depends on the structure that its search ended in, which all the methods share. In 76 such layers a second search moved it by a mean 22% (0.24 eV) in r²SCAN+rVV10, and by up to 2 eV, with a change of sign. It moved 78 plain overlayers' shifts by a mean 4%, and seven of those by 0.05 to 0.5 eV."], "members": [{"member": "0.6 per nm², or 1/8 for each (1×1) cell of the unreconstructed face", "r²SCAN+rVV10": 0.09, "RPBE": 0.09, "rev-vdW-DF2": 0.08}, {"member": "3.8 per nm², or 3/4 for each (1×1) cell of the unreconstructed face", "note": "Its own record lists a doubt.", "r²SCAN+rVV10": 0.71, "RPBE": 0.67, "rev-vdW-DF2": 0.64}, {"member": "5.1 per nm², or 1 for each (1×1) cell of the unreconstructed face", "r²SCAN+rVV10": 1.17, "RPBE": 1.12, "rev-vdW-DF2": 1.07}, {"member": "7.7 per nm², or 3/2 for each (1×1) cell of the unreconstructed face", "r²SCAN+rVV10": 0.9, "RPBE": 0.83, "rev-vdW-DF2": 0.82}, {"member": "11.5 per nm², or 9/4 for each (1×1) cell of the unreconstructed face", "r²SCAN+rVV10": 0.77, "RPBE": 0.76, "rev-vdW-DF2": 0.72}, {"member": "15.3 per nm², or 3 for each (1×1) cell of the unreconstructed face", "r²SCAN+rVV10": 1.09, "RPBE": 1.03, "rev-vdW-DF2": 0.99}], "agreement": {"margin": 0.03, "all methods": {"on_each_member's_sign": {"agree": 6, "disagree": 0}, "on_each_pair's_order": {"agree": 15, "disagree": 0}}, "RPBE against r²SCAN+rVV10": {"on_each_member's_sign": {"agree": 6, "disagree": 0}, "on_each_pair's_order": {"agree": 15, "disagree": 0}, "mean_difference": -0.0383, "mean_absolute_difference_as_percent_of_the_mean_size": 4.9, "mean_absolute_difference_in_changes_between_members_as_percent_of_their_mean_size": 7.6}, "rev-vdW-DF2 against r²SCAN+rVV10": {"on_each_member's_sign": {"agree": 6, "disagree": 0}, "on_each_pair's_order": {"agree": 15, "disagree": 0}, "mean_difference": -0.0683, "mean_absolute_difference_as_percent_of_the_mean_size": 8.7, "mean_absolute_difference_in_changes_between_members_as_percent_of_their_mean_size": 9.1}}}, {"quantity": "the energy to take off TiBr(g), in eV", "methods_and_checks": ["r²SCAN+rVV10. Each value is one local removal from the lowest structure that a search found, with ligands from within 5 Å. What stays behind was only relaxed, so a value is an upper bound, and can jump by several eV between members with the atom that was within reach and how well its hole heals. All the methods share those structures, so their agreement doesn't make such a jump a trend in etching. None has been checked against a measurement. RPBE and rev-vdW-DF2 are single points on the r²SCAN+rVV10 structures and lattice, and of those only rev-vdW-DF2 has dispersion. The cell keeps the untreated lattice, so a modified layer can be strained. Energies have no zero-point, thermal or spin–orbit terms, and none is a barrier."], "members": [{"member": "3.8 per nm², or 3/4 for each (1×1) cell of the unreconstructed face", "note": "Bonds cut: 7 Si–Ti. It had 1 of its 1 ligand already. Its own record lists a doubt.", "r²SCAN+rVV10": 5.94, "RPBE": 5.26, "rev-vdW-DF2": 6.31}, {"member": "5.1 per nm², or 1 for each (1×1) cell of the unreconstructed face", "note": "Bonds cut: 8 Si–Ti. It had 1 of its 1 ligand already.", "r²SCAN+rVV10": 5.98, "RPBE": 5.26, "rev-vdW-DF2": 6.27}, {"member": "7.7 per nm², or 3/2 for each (1×1) cell of the unreconstructed face", "note": "Bonds cut: 2 Si–Ti and 3 Ti–Br. It had 1 of its 1 ligand already.", "r²SCAN+rVV10": 5.54, "RPBE": 4.77, "rev-vdW-DF2": 5.76}], "agreement": {"margin": 0.03, "all methods": {"on_each_member's_sign": {"agree": 3, "disagree": 0}, "on_each_pair's_order": {"agree": 2, "disagree": 1}}, "RPBE against r²SCAN+rVV10": {"on_each_member's_sign": {"agree": 3, "disagree": 0}, "on_each_pair's_order": {"agree": 2, "disagree": 0, "too_close_to_tell": 1}, "mean_difference": -0.723, "mean_absolute_difference_as_percent_of_the_mean_size": 12.4, "mean_absolute_difference_in_changes_between_members_as_percent_of_their_mean_size": 20.5}, "rev-vdW-DF2 against r²SCAN+rVV10": {"on_each_member's_sign": {"agree": 3, "disagree": 0}, "on_each_pair's_order": {"agree": 2, "disagree": 1}, "mean_difference": 0.293, "mean_absolute_difference_as_percent_of_the_mean_size": 5.0, "mean_absolute_difference_in_changes_between_members_as_percent_of_their_mean_size": 34.1}}}, {"quantity": "the energy to take off TiBr₄(g), in eV", "methods_and_checks": ["r²SCAN+rVV10. Each value is one local removal from the lowest structure that a search found, with ligands from within 5 Å. What stays behind was only relaxed, so a value is an upper bound, and can jump by several eV between members with the atom that was within reach and how well its hole heals. All the methods share those structures, so their agreement doesn't make such a jump a trend in etching. None has been checked against a measurement. RPBE and rev-vdW-DF2 are single points on the r²SCAN+rVV10 structures and lattice, and of those only rev-vdW-DF2 has dispersion. The cell keeps the untreated lattice, so a modified layer can be strained. Energies have no zero-point, thermal or spin–orbit terms, and none is a barrier."], "members": [{"member": "7.7 per nm², or 3/2 for each (1×1) cell of the unreconstructed face", "note": "Bonds cut: 7 Si–Ti, 3 Si–Br and 2 Ti–Br. It had 1 of its 4 ligands, and took 3 from other atoms.", "r²SCAN+rVV10": 1.49, "RPBE": -0.88, "rev-vdW-DF2": 1.48}, {"member": "11.5 per nm², or 9/4 for each (1×1) cell of the unreconstructed face", "note": "Bonds cut: 2 Ti–Br. It had 4 of its 4 ligands already.", "r²SCAN+rVV10": 0.46, "RPBE": -1.06, "rev-vdW-DF2": 0.34}, {"member": "15.3 per nm², or 3 for each (1×1) cell of the unreconstructed face", "note": "Bonds cut: 2 Ti–Br. It had 4 of its 4 ligands already.", "r²SCAN+rVV10": 0.49, "RPBE": -1.11, "rev-vdW-DF2": 0.35}], "agreement": {"margin": 0.03, "all methods": {"on_each_member's_sign": {"agree": 0, "disagree": 3}, "on_each_pair's_order": {"agree": 2, "disagree": 0, "too_close_to_tell": 1}}, "RPBE against r²SCAN+rVV10": {"on_each_member's_sign": {"agree": 0, "disagree": 3}, "on_each_pair's_order": {"agree": 2, "disagree": 0, "too_close_to_tell": 1}, "mean_difference": -1.83, "mean_absolute_difference_as_percent_of_the_mean_size": 225.0, "mean_absolute_difference_in_changes_between_members_as_percent_of_their_mean_size": 82.5}, "rev-vdW-DF2 against r²SCAN+rVV10": {"on_each_member's_sign": {"agree": 3, "disagree": 0}, "on_each_pair's_order": {"agree": 2, "disagree": 0, "too_close_to_tell": 1}, "mean_difference": -0.09, "mean_absolute_difference_as_percent_of_the_mean_size": 11.1, "mean_absolute_difference_in_changes_between_members_as_percent_of_their_mean_size": 12.6}}}, {"quantity": "the energy to take off SiBr₄(g), in eV", "methods_and_checks": ["r²SCAN+rVV10. Each value is one local removal from the lowest structure that a search found, with ligands from within 5 Å. What stays behind was only relaxed, so a value is an upper bound, and can jump by several eV between members with the atom that was within reach and how well its hole heals. All the methods share those structures, so their agreement doesn't make such a jump a trend in etching. None has been checked against a measurement. RPBE and rev-vdW-DF2 are single points on the r²SCAN+rVV10 structures and lattice, and of those only rev-vdW-DF2 has dispersion. The cell keeps the untreated lattice, so a modified layer can be strained. Energies have no zero-point, thermal or spin–orbit terms, and none is a barrier."], "members": [{"member": "7.7 per nm², or 3/2 for each (1×1) cell of the unreconstructed face", "note": "Bonds cut: 4 Si–Ti, 3 Si–Si, 2 Si–Br and 3 Ti–Br. It had 1 of its 4 ligands, and took 3 from other atoms. Its own record lists a doubt.", "r²SCAN+rVV10": 2.32, "RPBE": -0.05, "rev-vdW-DF2": 2.43}, {"member": "11.5 per nm², or 9/4 for each (1×1) cell of the unreconstructed face", "note": "Bonds cut: 1 Si–Si, 1 Ti–Br and 1 Si–Br. It had 3 of its 4 ligands, and took 1 from other atoms.", "r²SCAN+rVV10": 1.35, "RPBE": -0.44, "rev-vdW-DF2": 1.23}, {"member": "15.3 per nm², or 3 for each (1×1) cell of the unreconstructed face", "note": "Bonds cut: 1 Si–Br and 1 Si–Si. It had 3 of its 4 ligands, and took 1 from other atoms.", "r²SCAN+rVV10": 0.93, "RPBE": -0.95, "rev-vdW-DF2": 0.79}], "agreement": {"margin": 0.03, "all methods": {"on_each_member's_sign": {"agree": 0, "disagree": 3}, "on_each_pair's_order": {"agree": 3, "disagree": 0}}, "RPBE against r²SCAN+rVV10": {"on_each_member's_sign": {"agree": 0, "disagree": 3}, "on_each_pair's_order": {"agree": 3, "disagree": 0}, "mean_difference": -2.01, "mean_absolute_difference_as_percent_of_the_mean_size": 131.3, "mean_absolute_difference_in_changes_between_members_as_percent_of_their_mean_size": 41.7}, "rev-vdW-DF2 against r²SCAN+rVV10": {"on_each_member's_sign": {"agree": 3, "disagree": 0}, "on_each_pair's_order": {"agree": 3, "disagree": 0}, "mean_difference": -0.05, "mean_absolute_difference_as_percent_of_the_mean_size": 8.0, "mean_absolute_difference_in_changes_between_members_as_percent_of_their_mean_size": 18.0}}}, {"quantity": "the energy to take off TiBr₃(g), in eV", "methods_and_checks": ["r²SCAN+rVV10. Each value is one local removal from the lowest structure that a search found, with ligands from within 5 Å. What stays behind was only relaxed, so a value is an upper bound, and can jump by several eV between members with the atom that was within reach and how well its hole heals. All the methods share those structures, so their agreement doesn't make such a jump a trend in etching. None has been checked against a measurement. RPBE and rev-vdW-DF2 are single points on the r²SCAN+rVV10 structures and lattice, and of those only rev-vdW-DF2 has dispersion. The cell keeps the untreated lattice, so a modified layer can be strained. Energies have no zero-point, thermal or spin–orbit terms, and none is a barrier."], "members": [{"member": "11.5 per nm², or 9/4 for each (1×1) cell of the unreconstructed face", "note": "Bonds cut: 2 Ti–Br. It had 3 of its 3 ligands already.", "r²SCAN+rVV10": 1.85, "RPBE": 0.56, "rev-vdW-DF2": 2.02}, {"member": "15.3 per nm², or 3 for each (1×1) cell of the unreconstructed face", "note": "Bonds cut: 2 Ti–Br. It had 3 of its 3 ligands already.", "r²SCAN+rVV10": 1.87, "RPBE": 0.63, "rev-vdW-DF2": 1.87}], "agreement": {"margin": 0.03, "all methods": {"on_each_member's_sign": {"agree": 2, "disagree": 0}, "on_each_pair's_order": {"agree": 0, "disagree": 1}}, "RPBE against r²SCAN+rVV10": {"on_each_member's_sign": {"agree": 2, "disagree": 0}, "on_each_pair's_order": {"agree": 0, "disagree": 0, "too_close_to_tell": 1}, "mean_difference": -1.27, "mean_absolute_difference_as_percent_of_the_mean_size": 68.0, "mean_absolute_difference_in_changes_between_members_as_percent_of_their_mean_size": null}, "rev-vdW-DF2 against r²SCAN+rVV10": {"on_each_member's_sign": {"agree": 2, "disagree": 0}, "on_each_pair's_order": {"agree": 0, "disagree": 0, "too_close_to_tell": 1}, "mean_difference": 0.085, "mean_absolute_difference_as_percent_of_the_mean_size": 4.6, "mean_absolute_difference_in_changes_between_members_as_percent_of_their_mean_size": null}}}]}